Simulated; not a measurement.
{"series": "Wet etching by HO₂⁻, as an oxidant, with 3 further water molecules: Si–SiH₃, with H or NH₂ on the centre", "what_changes": "the number of NH₂ groups on the centre", "about": "These values are gathered from the members' own records, and the series may have further members that aren't given here. A pair of members is compared in the methods that have both. The methods disagree on it if two put it in opposite orders, each by more than any stated margin, and it's otherwise too close to tell if one is within that margin. Signs are counted likewise. A percentage is null where the mean size is within the margin. Agreement between methods doesn't show that they're right.", "quantities": [{"quantity": "the free-energy barrier at 25 °C, in kJ/mol, as the largest rise from the separate reactants, their complex or an intermediate", "methods_and_checks": ["Each cluster is a free molecule, whose name gives the bond that breaks after a dash, or as atoms 1 and 2 of its SMILES, and one step's rate isn't a film's etch rate. The functionals' values are def2-TZVPD single points by PySCF 2.15.1, in SMD water unless another continuum is named, on B3LYP-D4's structures, which a learned potential proposed, and with B3LYP-D4's vibrations. Any CCSD(T) is Psi4 1.11's DLPNO, with MP2's correction to the basis limit and ωB97M-V's solvation. The separate reactants are the cluster alone, and the etchant with its waters, each at 1 mol/L but for water, which is pure. Every method's barrier is along the path whose top is the lowest found by ωB97M-V, though it may start from a minimum beside that path, and every method's highest free energy is on that same path, which needn't be the lowest by the other methods. These calculations missed their check against measurements. ωB97M-V's barriers are 13 kJ/mol (17%) off on average for molecules in water, and order 49 of 53 clearly different pairs rightly, but its differences are about as far off as the measured ones are large. Against films' etch rates it's 27 kJ/mol (30%) off for Si, Ge and their compounds, and 44 (54%) too low for metals' oxides. It orders only 24 of 35 clear pairs of films rightly, and wrongly makes nitride faster than silica in dilute HF, and Ge slower than Si in H₂O₂.", "In our oxidations by peroxides, ωB97M-V is on average 14 kJ/mol (about 12% of the barrier) above CCSD(T) at 100 highest saddles whose O–O is over 1.7 Å, by up to 49, but on average level with it at 292 shorter ones. So a barrier with a long O–O is probably too high, and its choice between two mechanisms with unlike O–O lengths is unreliable.", "The products' complex is the lowest oxidised form that was found, which may lie further steps beyond the last saddle."], "members": [{"member": "SiH₃–SiH₃", "note": "Oxidation in several steps.", "ωB97M-V": 64.3, "PBE0-D3(BJ)": 57.9, "r²SCAN-D4": 43.7, "LC-ωPBE-D3(BJ)": 88.6, "CCSD(T)": 57.9, "ωB97M-V in C-PCM": 55.3}, {"member": "SiH₂(NH₂)–SiH₃", "note": "Oxidation in several steps.", "ωB97M-V": 52.4, "PBE0-D3(BJ)": 53.7, "r²SCAN-D4": 51.1, "CCSD(T)": 58.0, "ωB97M-V in C-PCM": 50.3}, {"member": "SiH(NH₂)₂–SiH₃", "note": "Oxidation in several steps.", "ωB97M-V": 44.1, "PBE0-D3(BJ)": 43.4, "r²SCAN-D4": 35.4, "LC-ωPBE-D3(BJ)": 71.3, "CCSD(T)": 45.5, "ωB97M-V in C-PCM": 41.7}, {"member": "Si(NH₂)₃–SiH₃", "note": "Oxidation in several steps.", "ωB97M-V": 50.7, "PBE0-D3(BJ)": 54.1, "r²SCAN-D4": 47.7, "LC-ωPBE-D3(BJ)": 65.6, "CCSD(T)": 54.5, "ωB97M-V in C-PCM": 51.0}]}, {"quantity": "the path's highest free energy above the separate reactants at 25 °C, in kJ/mol", "methods_and_checks": ["Each cluster is a free molecule, whose name gives the bond that breaks after a dash, or as atoms 1 and 2 of its SMILES, and one step's rate isn't a film's etch rate. The functionals' values are def2-TZVPD single points by PySCF 2.15.1, in SMD water unless another continuum is named, on B3LYP-D4's structures, which a learned potential proposed, and with B3LYP-D4's vibrations. Any CCSD(T) is Psi4 1.11's DLPNO, with MP2's correction to the basis limit and ωB97M-V's solvation. The separate reactants are the cluster alone, and the etchant with its waters, each at 1 mol/L but for water, which is pure. Every method's barrier is along the path whose top is the lowest found by ωB97M-V, though it may start from a minimum beside that path, and every method's highest free energy is on that same path, which needn't be the lowest by the other methods. These calculations missed their check against measurements. ωB97M-V's barriers are 13 kJ/mol (17%) off on average for molecules in water, and order 49 of 53 clearly different pairs rightly, but its differences are about as far off as the measured ones are large. Against films' etch rates it's 27 kJ/mol (30%) off for Si, Ge and their compounds, and 44 (54%) too low for metals' oxides. It orders only 24 of 35 clear pairs of films rightly, and wrongly makes nitride faster than silica in dilute HF, and Ge slower than Si in H₂O₂.", "In our oxidations by peroxides, ωB97M-V is on average 14 kJ/mol (about 12% of the barrier) above CCSD(T) at 100 highest saddles whose O–O is over 1.7 Å, by up to 49, but on average level with it at 292 shorter ones. So a barrier with a long O–O is probably too high, and its choice between two mechanisms with unlike O–O lengths is unreliable.", "The products' complex is the lowest oxidised form that was found, which may lie further steps beyond the last saddle."], "members": [{"member": "SiH₃–SiH₃", "ωB97M-V": 64.3, "PBE0-D3(BJ)": 57.9, "r²SCAN-D4": 43.7, "LC-ωPBE-D3(BJ)": 88.6, "CCSD(T)": 57.9, "ωB97M-V in C-PCM": 55.3}, {"member": "SiH₂(NH₂)–SiH₃", "ωB97M-V": 52.4, "PBE0-D3(BJ)": 53.7, "r²SCAN-D4": 51.1, "CCSD(T)": 58.0, "ωB97M-V in C-PCM": 50.3}, {"member": "SiH(NH₂)₂–SiH₃", "ωB97M-V": 44.1, "PBE0-D3(BJ)": 43.4, "r²SCAN-D4": 35.4, "LC-ωPBE-D3(BJ)": 71.3, "CCSD(T)": 45.5, "ωB97M-V in C-PCM": 41.7}, {"member": "Si(NH₂)₃–SiH₃", "ωB97M-V": 50.7, "PBE0-D3(BJ)": 54.1, "r²SCAN-D4": 47.7, "LC-ωPBE-D3(BJ)": 65.6, "CCSD(T)": 54.5, "ωB97M-V in C-PCM": 51.0}]}]}